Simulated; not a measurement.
{"series": "Diffusion of Zr in place of Cu, with one Cu vacancy, along grain boundaries of CuAl2 (θ phase)", "what_changes": "the boundary", "about": "These values are gathered from the members' own records, and the series may have further members that aren't given here. A pair of members is compared in the methods that have both. The methods disagree on it if two put it in opposite orders, each by more than any stated margin, and it's otherwise too close to tell if one is within that margin. Signs are counted likewise. A percentage is null where the mean size is within the margin. Agreement between methods doesn't show that they're right.", "quantities": [{"quantity": "migration barrier in the easiest direction, in eV", "methods_and_checks": ["r²SCAN forms and saddles in the DFT code, from a learned potential's search, with the other methods as single points on those structures, scaled to their own lattices. They're at 0 K, with one defect in a small periodic cell. Each migration barrier counts from the lowest state in its own cell, so a boundary that binds the mover can have a higher one than the crystal and still carry more. A migration barrier leaves out the cost of forming the defect. Antisites weren't sought beside a guest, while one of the host's own defects stands for any small group that was found with that atom less or more. Too few measurements could be compared to pass or fail our migration barriers in conducting compounds. The mean error of r²SCAN was 1.56 eV for 3 loosely measured activation energies of guests in films of TiN (205% of their size, with all of ours too high). Such measurements disagree widely, and a film may have open gaps between its grains."], "members": [{"member": "(112)[1-10] symmetric tilt boundary", "note": "At the boundary its lowest form is Al on Cu and an empty site of Cu, which in r²SCAN is 0.50 eV under the lowest listed one with no antisite. In the perfect crystal its lowest form is Al on Cu, Al on Cu and an empty site of Al. For Zr in place of Cu, with one Cu vacancy, at the boundary: in this narrow cell it can travel through its periodic image, by a closed row of displaced atoms or by leaving a part of itself behind, which is no lone defect's route. Such forms, and the hops whose proposed paths do so, were set aside. For Zr in place of Cu, with one Cu vacancy, at the boundary: its lowest form has an atom on another element's site, and might come apart. Such forms weren't sought systematically, so other cells may have one that was missed. In r²SCAN, at the relaxations' settings, it lies 0.51 eV under the lowest relaxed form with none, from which its barriers would be that much lower. The relaxed hops of its routes don't pass that form, so its barriers assume equilibrium between the forms, and leaving it may take more. For Zr in place of Cu, with one Cu vacancy, at the boundary: its route along [1-10] passes a form with an atom on another element's site, and such routes weren't sought systematically. At the boundary a lone Cu vacancy's lowest route passes through antisites in r²SCAN. Those weren't sought systematically beside the guest, so the guest's barrier may be too high, and its values don't compare with that vacancy's.", "r²SCAN": 2.45, "PBEsol": 2.52, "RPBE": 2.11}, {"member": "Σ5 (310)[001] symmetric tilt boundary", "note": "In the perfect crystal its lowest form is Al on Cu, Al on Cu and an empty site of Al. For Zr in place of Cu, with one Cu vacancy, at the boundary: its route along [001] passes a form with an atom on another element's site, and such routes weren't sought systematically. At the boundary a lone Cu vacancy's lowest route passes through antisites in r²SCAN. Those weren't sought systematically beside the guest, so the guest's barrier may be too high, and its values don't compare with that vacancy's.", "r²SCAN": 2.32, "PBEsol": 2.28, "RPBE": 1.92}, {"member": "(211) twin boundary", "note": "At the boundary its lowest form is Al on Cu, Zr on Al and an empty site of Cu, which in r²SCAN is 0.58 eV under the lowest listed one with no antisite. In the perfect crystal its lowest form is Al on Cu, Al on Cu and an empty site of Al. For Zr in place of Cu, with one Cu vacancy, at the boundary: its lowest form has an atom on another element's site, and might come apart. Such forms weren't sought systematically, so other cells may have one that was missed. In r²SCAN, at the relaxations' settings, it lies 0.55 eV under the lowest relaxed form with none, from which its barriers would be that much lower. The relaxed hops of its routes don't pass that form, so its barriers assume equilibrium between the forms, and leaving it may take more. For Zr in place of Cu, with one Cu vacancy, at the boundary: its route along [01-1] passes a form with an atom on another element's site, and such routes weren't sought systematically. At the boundary a lone Cu vacancy's lowest route passes through antisites in r²SCAN. Those weren't sought systematically beside the guest, so the guest's barrier may be too high, and its values don't compare with that vacancy's.", "r²SCAN": 2.19, "PBEsol": 2.14, "RPBE": 1.87}], "agreement": {"margin": 0.05, "all methods": {"on_each_member's_sign": {"agree": 3, "disagree": 0}, "on_each_pair's_order": {"agree": 2, "disagree": 0, "too_close_to_tell": 1}}, "PBEsol against r²SCAN": {"on_each_member's_sign": {"agree": 3, "disagree": 0}, "on_each_pair's_order": {"agree": 3, "disagree": 0}, "mean_difference": -0.00667, "mean_absolute_difference_as_percent_of_the_mean_size": 2.3, "mean_absolute_difference_in_changes_between_members_as_percent_of_their_mean_size": 46.2}, "RPBE against r²SCAN": {"on_each_member's_sign": {"agree": 3, "disagree": 0}, "on_each_pair's_order": {"agree": 2, "disagree": 0, "too_close_to_tell": 1}, "mean_difference": -0.353, "mean_absolute_difference_as_percent_of_the_mean_size": 15.2, "mean_absolute_difference_in_changes_between_members_as_percent_of_their_mean_size": 30.8}}}, {"quantity": "segregation energy of the lowest state, in eV (negative where it's bound)"}, {"quantity": "migration barrier in the easiest direction less the perfect crystal's, in eV", "methods_and_checks": ["r²SCAN forms and saddles in the DFT code, from a learned potential's search, with the other methods as single points on those structures, scaled to their own lattices. They're at 0 K, with one defect in a small periodic cell. Each migration barrier counts from the lowest state in its own cell, so a boundary that binds the mover can have a higher one than the crystal and still carry more. A migration barrier leaves out the cost of forming the defect. Antisites weren't sought beside a guest, while one of the host's own defects stands for any small group that was found with that atom less or more. Too few measurements could be compared to pass or fail our migration barriers in conducting compounds. The mean error of r²SCAN was 1.56 eV for 3 loosely measured activation energies of guests in films of TiN (205% of their size, with all of ours too high). Such measurements disagree widely, and a film may have open gaps between its grains."], "members": [{"member": "(112)[1-10] symmetric tilt boundary", "note": "At the boundary its lowest form is Al on Cu and an empty site of Cu, which in r²SCAN is 0.50 eV under the lowest listed one with no antisite. In the perfect crystal its lowest form is Al on Cu, Al on Cu and an empty site of Al. For Zr in place of Cu, with one Cu vacancy, at the boundary: in this narrow cell it can travel through its periodic image, by a closed row of displaced atoms or by leaving a part of itself behind, which is no lone defect's route. Such forms, and the hops whose proposed paths do so, were set aside. For Zr in place of Cu, with one Cu vacancy, at the boundary: its lowest form has an atom on another element's site, and might come apart. Such forms weren't sought systematically, so other cells may have one that was missed. In r²SCAN, at the relaxations' settings, it lies 0.51 eV under the lowest relaxed form with none, from which its barriers would be that much lower. The relaxed hops of its routes don't pass that form, so its barriers assume equilibrium between the forms, and leaving it may take more. For Zr in place of Cu, with one Cu vacancy, at the boundary: its route along [1-10] passes a form with an atom on another element's site, and such routes weren't sought systematically. For Zr in place of Cu, with one Cu vacancy, in the perfect crystal: its lowest form has an atom on another element's site, and might come apart. Such forms weren't sought systematically, so other cells may have one that was missed. The relaxed hops of its routes don't pass that form, so its barriers assume equilibrium between the forms, and leaving it may take more. For Zr in place of Cu, with one Cu vacancy, in the perfect crystal: its route in any direction passes a form with an atom on another element's site, and such routes weren't sought systematically. At the boundary a lone Cu vacancy's lowest route passes through antisites in r²SCAN. Those weren't sought systematically beside the guest, so the guest's barrier may be too high, and its values don't compare with that vacancy's.", "r²SCAN": 0.42, "PBEsol": 0.71, "RPBE": 0.38}, {"member": "Σ5 (310)[001] symmetric tilt boundary", "note": "In the perfect crystal its lowest form is Al on Cu, Al on Cu and an empty site of Al. For Zr in place of Cu, with one Cu vacancy, at the boundary: its route along [001] passes a form with an atom on another element's site, and such routes weren't sought systematically. For Zr in place of Cu, with one Cu vacancy, in the perfect crystal: its lowest form has an atom on another element's site, and might come apart. Such forms weren't sought systematically, so other cells may have one that was missed. The relaxed hops of its routes don't pass that form, so its barriers assume equilibrium between the forms, and leaving it may take more. For Zr in place of Cu, with one Cu vacancy, in the perfect crystal: its route in any direction passes a form with an atom on another element's site, and such routes weren't sought systematically. At the boundary a lone Cu vacancy's lowest route passes through antisites in r²SCAN. Those weren't sought systematically beside the guest, so the guest's barrier may be too high, and its values don't compare with that vacancy's.", "r²SCAN": 0.28, "PBEsol": 0.46, "RPBE": 0.19}, {"member": "(211) twin boundary", "note": "At the boundary its lowest form is Al on Cu, Zr on Al and an empty site of Cu, which in r²SCAN is 0.58 eV under the lowest listed one with no antisite. In the perfect crystal its lowest form is Al on Cu, Al on Cu and an empty site of Al. For Zr in place of Cu, with one Cu vacancy, at the boundary: its lowest form has an atom on another element's site, and might come apart. Such forms weren't sought systematically, so other cells may have one that was missed. In r²SCAN, at the relaxations' settings, it lies 0.55 eV under the lowest relaxed form with none, from which its barriers would be that much lower. The relaxed hops of its routes don't pass that form, so its barriers assume equilibrium between the forms, and leaving it may take more. For Zr in place of Cu, with one Cu vacancy, at the boundary: its route along [01-1] passes a form with an atom on another element's site, and such routes weren't sought systematically. For Zr in place of Cu, with one Cu vacancy, in the perfect crystal: its lowest form has an atom on another element's site, and might come apart. Such forms weren't sought systematically, so other cells may have one that was missed. The relaxed hops of its routes don't pass that form, so its barriers assume equilibrium between the forms, and leaving it may take more. For Zr in place of Cu, with one Cu vacancy, in the perfect crystal: its route in any direction passes a form with an atom on another element's site, and such routes weren't sought systematically. At the boundary a lone Cu vacancy's lowest route passes through antisites in r²SCAN. Those weren't sought systematically beside the guest, so the guest's barrier may be too high, and its values don't compare with that vacancy's.", "r²SCAN": 0.16, "PBEsol": 0.33, "RPBE": 0.13}], "agreement": {"margin": 0.05, "all methods": {"on_each_member's_sign": {"agree": 3, "disagree": 0}, "on_each_pair's_order": {"agree": 3, "disagree": 0}}, "PBEsol against r²SCAN": {"on_each_member's_sign": {"agree": 3, "disagree": 0}, "on_each_pair's_order": {"agree": 3, "disagree": 0}, "mean_difference": 0.213, "mean_absolute_difference_as_percent_of_the_mean_size": 74.4, "mean_absolute_difference_in_changes_between_members_as_percent_of_their_mean_size": 46.2}, "RPBE against r²SCAN": {"on_each_member's_sign": {"agree": 3, "disagree": 0}, "on_each_pair's_order": {"agree": 3, "disagree": 0}, "mean_difference": -0.0533, "mean_absolute_difference_as_percent_of_the_mean_size": 18.6, "mean_absolute_difference_in_changes_between_members_as_percent_of_their_mean_size": 23.1}}}, {"quantity": "activation energy of that mover's dilute flux in the easiest direction less the perfect crystal's, in eV (with the segregation energy counted)", "methods_and_checks": ["r²SCAN forms and saddles in the DFT code, from a learned potential's search, with the other methods as single points on those structures, scaled to their own lattices. They're at 0 K, with one defect in a small periodic cell. Each migration barrier counts from the lowest state in its own cell, so a boundary that binds the mover can have a higher one than the crystal and still carry more. A migration barrier leaves out the cost of forming the defect. Antisites weren't sought beside a guest, while one of the host's own defects stands for any small group that was found with that atom less or more. Too few measurements could be compared to pass or fail our migration barriers in conducting compounds. The mean error of r²SCAN was 1.56 eV for 3 loosely measured activation energies of guests in films of TiN (205% of their size, with all of ours too high). Such measurements disagree widely, and a film may have open gaps between its grains. "], "members": [{"member": "(112)[1-10] symmetric tilt boundary", "note": "At the boundary its lowest form is Al on Cu and an empty site of Cu, which in r²SCAN is 0.50 eV under the lowest listed one with no antisite. In the perfect crystal its lowest form is Al on Cu, Al on Cu and an empty site of Al. For Zr in place of Cu, with one Cu vacancy, at the boundary: in this narrow cell it can travel through its periodic image, by a closed row of displaced atoms or by leaving a part of itself behind, which is no lone defect's route. Such forms, and the hops whose proposed paths do so, were set aside. For Zr in place of Cu, with one Cu vacancy, at the boundary: its lowest form has an atom on another element's site, and might come apart. Such forms weren't sought systematically, so other cells may have one that was missed. In r²SCAN, at the relaxations' settings, it lies 0.51 eV under the lowest relaxed form with none, from which its barriers would be that much lower. The relaxed hops of its routes don't pass that form, so its barriers assume equilibrium between the forms, and leaving it may take more. For Zr in place of Cu, with one Cu vacancy, at the boundary: its route along [1-10] passes a form with an atom on another element's site, and such routes weren't sought systematically. For Zr in place of Cu, with one Cu vacancy, in the perfect crystal: its lowest form has an atom on another element's site, and might come apart. Such forms weren't sought systematically, so other cells may have one that was missed. The relaxed hops of its routes don't pass that form, so its barriers assume equilibrium between the forms, and leaving it may take more. For Zr in place of Cu, with one Cu vacancy, in the perfect crystal: its route in any direction passes a form with an atom on another element's site, and such routes weren't sought systematically. At the boundary a lone Cu vacancy's lowest route passes through antisites in r²SCAN. Those weren't sought systematically beside the guest, so the guest's barrier may be too high, and its values don't compare with that vacancy's.", "r²SCAN": -0.01, "PBEsol": 0.11, "RPBE": 0.0}, {"member": "Σ5 (310)[001] symmetric tilt boundary", "note": "In the perfect crystal its lowest form is Al on Cu, Al on Cu and an empty site of Al. For Zr in place of Cu, with one Cu vacancy, at the boundary: its route along [001] passes a form with an atom on another element's site, and such routes weren't sought systematically. For Zr in place of Cu, with one Cu vacancy, in the perfect crystal: its lowest form has an atom on another element's site, and might come apart. Such forms weren't sought systematically, so other cells may have one that was missed. The relaxed hops of its routes don't pass that form, so its barriers assume equilibrium between the forms, and leaving it may take more. For Zr in place of Cu, with one Cu vacancy, in the perfect crystal: its route in any direction passes a form with an atom on another element's site, and such routes weren't sought systematically. At the boundary a lone Cu vacancy's lowest route passes through antisites in r²SCAN. Those weren't sought systematically beside the guest, so the guest's barrier may be too high, and its values don't compare with that vacancy's.", "r²SCAN": -0.16, "PBEsol": -0.18, "RPBE": -0.26}, {"member": "(211) twin boundary", "note": "At the boundary its lowest form is Al on Cu, Zr on Al and an empty site of Cu, which in r²SCAN is 0.58 eV under the lowest listed one with no antisite. In the perfect crystal its lowest form is Al on Cu, Al on Cu and an empty site of Al. For Zr in place of Cu, with one Cu vacancy, at the boundary: its lowest form has an atom on another element's site, and might come apart. Such forms weren't sought systematically, so other cells may have one that was missed. In r²SCAN, at the relaxations' settings, it lies 0.55 eV under the lowest relaxed form with none, from which its barriers would be that much lower. The relaxed hops of its routes don't pass that form, so its barriers assume equilibrium between the forms, and leaving it may take more. For Zr in place of Cu, with one Cu vacancy, at the boundary: its route along [01-1] passes a form with an atom on another element's site, and such routes weren't sought systematically. For Zr in place of Cu, with one Cu vacancy, in the perfect crystal: its lowest form has an atom on another element's site, and might come apart. Such forms weren't sought systematically, so other cells may have one that was missed. The relaxed hops of its routes don't pass that form, so its barriers assume equilibrium between the forms, and leaving it may take more. For Zr in place of Cu, with one Cu vacancy, in the perfect crystal: its route in any direction passes a form with an atom on another element's site, and such routes weren't sought systematically. At the boundary a lone Cu vacancy's lowest route passes through antisites in r²SCAN. Those weren't sought systematically beside the guest, so the guest's barrier may be too high, and its values don't compare with that vacancy's.", "r²SCAN": -0.29, "PBEsol": -0.3, "RPBE": -0.34}], "agreement": {"margin": 0.05, "all methods": {"on_each_member's_sign": {"agree": 2, "disagree": 0, "too_close_to_tell": 1}, "on_each_pair's_order": {"agree": 3, "disagree": 0}}, "PBEsol against r²SCAN": {"on_each_member's_sign": {"agree": 2, "disagree": 0, "too_close_to_tell": 1}, "on_each_pair's_order": {"agree": 3, "disagree": 0}, "mean_difference": 0.03, "mean_absolute_difference_as_percent_of_the_mean_size": 32.6, "mean_absolute_difference_in_changes_between_members_as_percent_of_their_mean_size": 50.0}, "RPBE against r²SCAN": {"on_each_member's_sign": {"agree": 2, "disagree": 0, "too_close_to_tell": 1}, "on_each_pair's_order": {"agree": 3, "disagree": 0}, "mean_difference": -0.0467, "mean_absolute_difference_as_percent_of_the_mean_size": 34.8, "mean_absolute_difference_in_changes_between_members_as_percent_of_their_mean_size": 39.3}}}]}